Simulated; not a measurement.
{"series": "Adsorption of the compounds MCl4 on AlN(0001), with OH on three in four of the top Al atoms and H₂O on the rest", "what_changes": "the central atom M", "about": "These values are gathered from the members' own records, and the series may have further members that aren't given here. A pair of members is compared in the methods that have both. The methods disagree on it if two put it in opposite orders, each by more than any stated margin, and it's otherwise too close to tell if one is within that margin. Signs are counted likewise. A percentage is null where the mean size is within the margin. Agreement between methods doesn't show that they're right.", "quantities": [{"quantity": "adsorption energy, in eV", "methods_and_checks": ["Plane-wave PAW DFT, with one adsorbate in a periodic slab's cell. A learned potential proposed the poses, r²SCAN+rVV10 relaxed the best, and the other functionals took its lowest structure, which they relaxed again on metals and left as it was elsewhere, so another form may be lower in them. Each value is for the lowest structure found in which the adsorbate stays whole, counted from the clean slab and the free adsorbate, and is negative for binding. A member that reacted in every start, or in effect in its lowest structure, is missing. Reactions weren't searched for and no barrier was calculated, so a member with no remark on a lower product may be only metastable too. Members can also differ in their cell, as each one's coverage shows, and unlike surfaces in their slab's thickness and in how fully they're ended."], "members": [{"member": "SiCl4", "note": "1.0 per nm²; Si bonded to the surface's O at 1.61 Å, hydrogen-bonded, with 1 Si–Cl bond much stretched, with 1 O–H bond of the slab opened; counted from a metastable form of the clean slab; its class is unchecked against measurements; its own record has a doubt", "r²SCAN+rVV10": -0.69, "rev-vdW-DF2": -0.57, "RPBE-D3": -0.18, "HSE06-D3": -0.86, "ωB97M-V": -0.51}, {"member": "TiCl4", "note": "1.0 per nm²; Ti bonded to the surface's O at 2.24 Å, hydrogen-bonded, with 1 O–H bond of the slab opened; counted from a metastable form of the clean slab; its class is unchecked against measurements", "r²SCAN+rVV10": -0.5, "rev-vdW-DF2": -0.34, "RPBE-D3": -0.22, "HSE06-D3": -0.64, "ωB97M-V": -0.47}, {"member": "ZrCl4", "note": "1.0 per nm²; Zr bonded to the surface's O at 2.15 Å, hydrogen-bonded, with 1 Zr–Cl bond much stretched, with 1 O–H bond of the slab opened; counted from a metastable form of the clean slab; its class is unchecked against measurements; its own record has a doubt", "r²SCAN+rVV10": -2.2, "rev-vdW-DF2": -1.83, "RPBE-D3": -1.53, "HSE06-D3": -2.37, "ωB97M-V": -2.3}, {"member": "HfCl4", "note": "1.0 per nm²; Hf bonded to the surface's O at 2.17 Å, hydrogen-bonded, with 1 O–H bond of the slab opened; counted from a metastable form of the clean slab; the search also met a lower product of a reaction, at -2.51 eV in r²SCAN+rVV10; its class is unchecked against measurements", "r²SCAN+rVV10": -2.22, "rev-vdW-DF2": -1.85, "RPBE-D3": -1.49, "HSE06-D3": -2.4, "ωB97M-V": -2.33}], "agreement": {"margin": 0.05, "all methods": {"on_each_member's_sign": {"agree": 4, "disagree": 0}, "on_each_pair's_order": {"agree": 4, "disagree": 0, "too_close_to_tell": 2}}, "rev-vdW-DF2 against r²SCAN+rVV10": {"on_each_member's_sign": {"agree": 4, "disagree": 0}, "on_each_pair's_order": {"agree": 5, "disagree": 0, "too_close_to_tell": 1}, "mean_difference": 0.255, "mean_absolute_difference_as_percent_of_the_mean_size": 18.2, "mean_absolute_difference_in_changes_between_members_as_percent_of_their_mean_size": 14.4}, "RPBE-D3 against r²SCAN+rVV10": {"on_each_member's_sign": {"agree": 4, "disagree": 0}, "on_each_pair's_order": {"agree": 4, "disagree": 0, "too_close_to_tell": 2}, "mean_difference": 0.548, "mean_absolute_difference_as_percent_of_the_mean_size": 39.0, "mean_absolute_difference_in_changes_between_members_as_percent_of_their_mean_size": 22.6}, "HSE06-D3 against r²SCAN+rVV10": {"on_each_member's_sign": {"agree": 4, "disagree": 0}, "on_each_pair's_order": {"agree": 5, "disagree": 0, "too_close_to_tell": 1}, "mean_difference": -0.165, "mean_absolute_difference_as_percent_of_the_mean_size": 11.8, "mean_absolute_difference_in_changes_between_members_as_percent_of_their_mean_size": 1.8}, "ωB97M-V against r²SCAN+rVV10": {"on_each_member's_sign": {"agree": 4, "disagree": 0}, "on_each_pair's_order": {"agree": 4, "disagree": 0, "too_close_to_tell": 2}, "mean_difference": 0.0, "mean_absolute_difference_as_percent_of_the_mean_size": 7.5, "mean_absolute_difference_in_changes_between_members_as_percent_of_their_mean_size": 15.0}}}]}